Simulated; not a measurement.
{"formula": "Zr3Mn2In", "space_group": "P4/mmm", "property": "Bader charges", "method": {"name": "r²SCAN, with Bader's analysis of the density", "program": "our DFT code", "known_error": "In our tests on over 100 crystals, our DFT code's and VASP's mean charges of an element differed by 0.01 e in the median, and by about 0.3 e at most, in perchlorates, where our DFT code's match a calculation with all the electrons."}, "notes": ["A Bader charge is not an oxidation state: in a salt it's usually smaller, and in an alloy it also counts how the atoms share the space.", "Our own script averages the atoms' charges, and gives any maximum of the density on a bond between two like atoms of a non-metal or metalloid to those atoms.", "Electrons between the atoms, as in an electride, count as an atom's unless the density has a maximum there.", "The remaining notes are on the crystal's structure and ground state.", "r²SCAN can give a metal moments that are too large, or that the real one lacks, and can choose the wrong order.", "r²SCAN's large moments on Mn made several metals' volumes over 5% too large in our tests."], "caution": "The crystal's structure or ground state is in some doubt; see the notes after the results.", "values": {"mean_charges_e": {"Zr": 0.82, "Mn": -0.78, "In": -0.9}, "mean_basin_volumes_Å3": {"Zr": 18.1, "Mn": 20.2, "In": 25.9}}, "structure": {"cell": {"a": 3.12, "c": 12.388}, "sites": [["Zr", "1a", 0, 0, 0], ["Zr", "2g", 0, 0, 0.3161], ["Mn", "2h", 0.5, 0.5, 0.1599], ["In", "1d", 0.5, 0.5, 0.5]], "relaxed_in": "r²SCAN", "starting_structure": "a guess, made by putting other elements into a known structure and scaling its cell"}, "ground_state": {"method": "r²SCAN", "program": "our DFT code", "energy_above_hull_meV_per_atom": 106, "magnetic_order": "antiferromagnetic"}, "notes_on_the_results": {"notes": ["The remaining notes are on the crystal's structure and ground state.", "The crystal's relaxation moved far from the starting structure."]}, "run_times": {"this_property": ["Our DFT code, r²SCAN single point with Bader charges (12 atoms, 392 k-points, spin-polarised): 26 s on 16 vCPUs (AMD EPYC)."]}}